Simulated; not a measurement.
{"formula": "Sr2PtCmO6", "space_group": "P2_1/c", "property": "magnetic ground state among collinear orders", "method": {"name": "r²SCAN", "program": "dft", "known_error": "On compounds of Ce, Yb and the actinides in our tests, it told rightly whether a magnet has a net moment or is an antiferromagnet in 29 of 41, and gave moments to 30 of 43 that have no magnetic order."}, "notes": ["The moments are spins alone, and a site's is that within a sphere whose radius is about 0.4 of its atom's shortest bond.", "A label such as O1 counts that element's sites, in the structure's order.", "The values with spin–orbit coupling rest on a further run, with no atom moved and the spins started along c. All the others leave it out.", "The polarisation is averaged over about 0.1 eV.", "Nearly all the compounds of Cm from which the hull is built are copies of like elements' compounds, so a missing competing phase is likelier than usual.", "The fillings of the 5f orbitals in these states weren't compared, so some of the difference between them may not be a coupling of the spins.", "Without a U, r²SCAN can turn an insulating oxide or halide with moments into a metal.", "r²SCAN can choose the wrong magnetic order in a metal."], "caution": "Some of these results are doubtful; see the notes after them.", "structure": {"cell": {"a": 5.832, "b": 5.876, "c": 10.044, "beta": 124.94}, "sites": [["Sr", "4e", 0.2384, 0.0395, 0.7485], ["Pt", "2a", 0, 0, 0], ["Cm", "2d", 0.5, 0, 0.5], ["O", "4e", 0.152, 0.2261, 0.457], ["O", "4e", 0.23, 0.6993, 0.4567], ["O", "4e", 0.3162, 0.0206, 0.2348]], "relaxed_in": "r²SCAN", "starting_structure": "a guess, made by putting other elements into another crystal's structure, with its cell estimated from like compounds, by learned potentials and a fit to DFT's volumes"}, "values": {"magnetic_order": "ferromagnetic", "kind_of_order_is_decided_in_this_method": true, "net_moment_μB_per_formula_unit": 6.0, "magnetisation_T": 0.5, "site_moments_μB": {"Pt": -0.16, "Cm": 5.93, "O1": -0.06, "O2": -0.05, "O3": -0.06}, "spin_polarisation_at_fermi_level_percent": 100, "whole_band_gap_of_the_insulating_spin_eV": 2.82, "with_spin_orbit": {"sizes_of_spin_moments_μB": {"Pt": 0.11, "Cm": 5.69}, "net_spin_moment_μB_per_formula_unit": 5.91}, "without_it_on_the_same_k_points": {"sizes_of_spin_moments_μB": {"Pt": 0.16, "Cm": 5.93}, "net_spin_moment_μB_per_formula_unit": 6.0}, "list_of_orders": [{"order": "parallel spins", "energy_meV_per_magnetic_atom": 0}, {"order": "spins opposed in 2/3 of the Cm–Cm pairs at 5.82 Å, half at 5.86 Å and all at 5.88 Å", "energy_meV_per_magnetic_atom": 29}, {"order": "spins opposed in 1/3 of the Cm–Cm pairs at 5.82 Å, half at 5.86 Å and none at 5.88 Å", "energy_meV_per_magnetic_atom": 31}, {"order": "spins opposed in 2/3 of the Cm–Cm pairs at 5.82 Å, all at 5.86 Å and none at 5.88 Å", "energy_meV_per_magnetic_atom": 35}, {"order": "spins opposed in all of the Cm–Cm pairs at 5.82 Å, none at 5.86 Å and none at 5.88 Å", "energy_meV_per_magnetic_atom": 78}]}, "ground_state": {"method": "r²SCAN", "program": "dft", "energy_above_hull_meV_per_atom": 0}, "notes_on_the_results": {"notes": ["By their coarse meshes of k-points, the list's energies can be several meV off.", "The pairs that O bridges at over 140° are Cm–O–Pt at 4.12 Å (153°) and 4.14 Å (154°), all opposed.", "This is the lowest state found from nine collinear starts. The list's distances and energies, per Cm, are from rougher runs with fewer k-points, on the structure relaxed from parallel spins. With the two compared states relaxed and with the full k-points, the best other state lies 20 meV per Cm higher. The list leaves out further states, from +44 up.", "It is a half-metal, with its gap in the minority spin."]}}